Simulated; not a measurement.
{"formula": "ScZrIr6", "space_group": "P4/mmm", "property": "orbital make-up of the electronic states", "method": {"name": "r²SCAN, with Löwdin's projections of the states", "program": "our DFT code", "known_error": "In our tests on 61 crystals, our DFT code and VASP agreed within 0.05 eV on a centre and 1 point on a share nine times in ten, but another choice of orbitals often changes a share by 10 to 60% of itself, and typically moves a centre by 0.1 eV, or by 0.3 for an early metal's d and 0.7 for a metal's p."}, "notes": ["Our DFT code projects the states on free atoms' orbitals, made orthogonal by Löwdin's method, and our own script averages over energy, so counts and shares are approximate.", "A shell's centre is the mean energy of the middle 80% of its filled states, over all its element's atoms, and its marks are the means around their 10% and 90% points. Its count includes its share of the bonds, so a formally empty shell has one too.", "Energies are from the Fermi level, and states are counted down to −12 eV, or −17 for Sc 3d and Zr 4d. A shell may have gaps between its marks, so its centre is a mean and needn't be a level. Weight in a distant band can pull a mark far out, and the centre too.", "Densities of states are of both spins, and are converged to about 5%, except beside narrow peaks and in dips. Those at the Fermi level are averaged over about 0.1 eV, so beside a steep edge they take in its tail.", "The rest of the states lies in shells that aren't named, such as most elements' outer s, or in no orbital, as between the atoms. Most metals' empty p shells aren't projected on, so their neighbours' counts and shares take in part of that weight.", "The d shell of Sc is wide enough to take in part of the neighbours' states, so its weight in the filled states and at the Fermi level can be too high.", "These states are calculated without spin–orbit coupling, which would split Ir 5d."], "values": {"filled_shells": {"Sc 3d": {"electrons_per_atom": 2.0, "centre_eV": -2.73, "lower_mark_eV": -5.5, "upper_mark_eV": -0.4}, "Zr 4d": {"electrons_per_atom": 3.1, "centre_eV": -3.27, "lower_mark_eV": -5.9, "upper_mark_eV": -0.6}, "Ir 5d": {"electrons_per_atom": 7.9, "centre_eV": -2.96, "lower_mark_eV": -5.3, "upper_mark_eV": -0.8}}, "states_at_the_fermi_level_per_eV_per_atom": 1.0, "mean_states_per_eV_per_atom_in_ranges_from_the_fermi_level": {"−1.5 to 0 eV": 1.13, "−0.3 to 0 eV": 1.08, "0 to 0.3 eV": 0.73, "0 to 1.5 eV": 0.49}, "shares_at_the_fermi_level_percent": {"Ir 5d": 65, "Zr 4d": 8, "Sc 3d": 8, "the rest": 19}, "states_at_the_fermi_level_per_eV_per_atom_of_its_element": {"Sc 3d": 0.61, "Zr 4d": 0.67, "Ir 5d": 0.87}}, "structure": {"cell": {"a": 3.941, "c": 7.861}, "sites": [["Sc", "1a", 0, 0, 0], ["Zr", "1b", 0, 0, 0.5], ["Ir", "1c", 0.5, 0.5, 0], ["Ir", "1d", 0.5, 0.5, 0.5], ["Ir", "4i", 0, 0.5, 0.2482]], "relaxed_in": "r²SCAN", "starting_structure": "a guess, made by putting other elements into another crystal's structure, and relaxing or resizing it with learned potentials"}, "ground_state": {"method": "r²SCAN", "program": "our DFT code", "energy_above_hull_meV_per_atom": 9, "magnetic_order": "none"}, "notes_on_the_results": {"notes": ["Within 1.5 eV of the Fermi level the density of states, per eV and atom and averaged over about 0.1 eV, is highest (1.63) at −0.95 eV. Within 1.5 eV of the Fermi level it is lowest (0.35) at +0.75 eV."]}, "run_times": {"this_property": ["Our DFT code, r²SCAN single point with density of states (8 atoms, 405 k-points, 2,601-point k-mesh for the density of states): 14 s on 16 vCPUs (AMD EPYC)."]}}